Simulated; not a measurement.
{"material": "R-3c TeO₃(01-12) on F-43m GaP(110)", "family": "junctions of semiconductors and insulators", "design": {"substrate": "GaP", "film": "TeO3", "fit": 1}, "method": "One abrupt interface between two stoichiometric slabs in vacuum, at 0 K, with the film strained to the substrate. Indices are on the axes of each space group's standard setting. Each crystal was relaxed beforehand in r²SCAN+rVV10 in VASP. The learned potential PET-MAD ranked its faces and endings, and with D3 chose the arrangement, and but for magnetic metals and some other magnets set the film's thinning and inner displacements and each slab's far face, which DFT holds as they are. r²SCAN+rVV10 in our DFT code (PAW, 480 eV, dipole correction) relaxed up to 6 Å on each side of the interface, and the same atoms of each slab alone, for up to three pairs of endings. The values are those of the pair with the highest work of separation less the cost of its two cuts, which is the potential's less what the bare slabs gain in DFT. Band edges are those of the unstrained bulk crystals in HSE06, plus any spin–orbit shift from r²SCAN in VASP, lined up by the atoms' potentials in each slab's middle, and followed to the interface along any field there.", "check_against_measurements": {"summary": "The valence offsets were compared with published measurements on 103 pairs, whatever face was measured, and the conduction offsets on 40, many of them derived from measured gaps. They were 0.91 and 0.93 eV off (root mean square). Half of the valence offsets were within 0.38 eV, but 19 missed by over 1 eV, and the worst by 3.9 eV. Sorted afterwards, those with a face that is said to be made neutral by a partly filled plane, or with a warning of a field, did no better than predicting no change, and those with a gap of over 6 eV were about 1.2 eV off. The work and the dipole are unchecked. About a fifth of the library was added after this comparison: most of its magnets, ordered alloys and semimetals, every crystal of over 24 atoms, and those with Pr, Nd or a noble gas.", "properties": {"valence offset": {"bar": "missed, with a mean error in a change of 0.92 eV, against a bar of 0.35 and 1.76 for predicting no change", "least_change_taken_as_resolved": "0.95 eV"}, "conduction offset": {"bar": "missed, with a mean error in a change of 0.70 eV, against a bar of 0.35 and 1.42 for predicting no change", "least_change_taken_as_resolved": "0.95 eV"}}}, "known_limit": "Our DFT code often warns that a k-mesh, which is shifted off Γ, lacks the crystal's symmetry. For 107 bulk crystals with that warning, the HSE06 gaps were within 0.1 eV of VASP's. Its effect on the slabs is untested.", "warnings": ["Nothing tests how far the two crystals would react in time, or whether this interface could be grown. Other faces, endings or oxygen contents can give very different values."], "caution": "Some of these results are doubtful; see the notes after them.", "substrate": {"formula": "GaP", "space_group": "F-43m", "lattice_lengths_A": [5.434, 5.434, 5.434], "face": "(110)", "cells_in_the_ending": 1, "outer_planes_before_relaxing": "GaP, GaP at 1.9 Å", "on_the_relaxed_bare_face": "each element's outermost atom lies at a depth of 0.0 Å for P and 0.6 Å for Ga", "hse06_gap_eV": 2.21, "r2scan_rvv10_gap_without_spin_orbit_coupling_eV": 1.79, "spin_orbit_coupling_included": true, "bare_ionisation_energy_eV": 5.75, "bare_electron_affinity_eV": 3.53}, "film": {"formula": "TeO3", "space_group": "R-3c", "lattice_lengths_A": [4.883, 4.883, 13.041], "face": "(01-12)", "cells_in_the_ending": 1, "outer_planes_before_relaxing": "O, O₂ at 1.3 Å, Te₂ at 1.8 Å, O₂ at 2.3 Å (the cut goes through a plane of O₂, and leaves it partly filled, with O)", "on_the_relaxed_bare_face": "each element's outermost atom lies at a depth of 0.0 Å for O and 1.7 Å for Te", "note": "The lattice lengths are the unstrained crystal's, and the bare levels the strained film's.", "hse06_gap_eV": 3.15, "r2scan_rvv10_gap_without_spin_orbit_coupling_eV": 2.13, "spin_orbit_coupling_included": true, "bare_ionisation_energy_eV": 10.96, "bare_electron_affinity_eV": 7.81}, "fit": "3 cells of TeO₃(01-12) on 4 of GaP(110), with [01-1-1] along [001], in 83.5 Å² and 224 atoms; the film is strained by +4.9% and +4.9% in the plane and −0.7% along its normal", "values": {"valence_offset_eV": -2.26, "conduction_offset_eV": -1.32, "work_of_separation_J_per_m2": 2.73, "shortest_distance_across_A": 1.56, "interface_dipole_eV": 2.95, "alignment": "staggered (type II), with the lower conduction edge in TeO₃ and the higher valence edge in GaP"}, "standard_errors": {}, "definitions": {"valence_offset_eV": "The film's valence edge less the substrate's.", "conduction_offset_eV": "The film's conduction edge less the substrate's.", "work_of_separation_J_per_m2": "The energy to part the interface into two relaxed slabs, with the film still strained.", "shortest_distance_across_A": "The shortest distance between an atom of the substrate and one of the film.", "interface_dipole_eV": "How far joining raises the film's levels against the substrate's, from where a common vacuum level puts them."}, "search": ["the learned potential PET-MAD, with D3's dispersion, relaxed 32 placings, and has a work of separation of 2.75 J/m² for this one", "GaP ends, before relaxing and in one cell of its face, in GaP, GaP at 1.9 Å", "TeO₃ ends, before relaxing and in one cell of its face, in O, O₂ at 1.3 Å, Te₂ at 1.8 Å, O₂ at 2.3 Å (the cut goes through a plane of O₂, and leaves it partly filled, with O)"], "other_endings": [], "bonding": "shortest distance across 1.56 Å (O–P, the film's atom first); contacts within 1.17 times their covalent radii and 0.7 Å of both atoms' shortest: O–P 4.8 per nm² at 1.56–1.61 Å, O–Ga 3.6 per nm² at 1.85–1.94 Å, Te–Ga 1.2 per nm² at 2.93 Å", "structure": {"cell_A": [[0.0, 5.434, 0.0], [-15.371, 0.0, 0.0], [0.0, 0.0, 53.76]], "symbols": "Ga P Ga P Ga P Ga P Ga P Ga P Ga P Ga P Ga P Ga P Ga P Ga P Ga P Ga P Ga P Ga P Ga P Ga P Ga P Ga P Ga P Ga P Ga P Ga P Ga P Ga P Ga P Ga P Ga P Ga P Ga P Ga P Ga P Ga P Ga P Ga P Ga P Ga P Ga P Ga P O O O Te Te O O O O O O Te Te O O O O O O Te Te O O O O O O Te Te O O O O O O Te Te O O O O O O Te Te O O O O O O Te Te O O O O O O Te Te O O O O O O Te Te O O O O O O Te Te O O O O O O Te Te O O O O O O Te Te O O O O O O Te Te O O O O O O Te Te O O O O O O Te Te O O O O O O Te Te O O O O O O Te Te O O O O O O Te Te O O O", "substrate_atoms": 80, "positions_from_the_learned_potential_A": [[-9.61, 2.34, 7.45], [-11.53, 1.2, 6.85], [-11.53, 0.0, 8.9], [-9.61, 4.08, 8.99], [-9.61, 2.7, 10.92], [-11.53, 1.34, 10.88], [-11.53, 0.0, 12.82], [-9.61, 4.08, 12.82], [-9.61, 2.72, 14.74], [-11.53, 1.36, 14.74], [-11.53, 0.0, 16.66], [-9.61, 4.08, 16.66], [-9.61, 2.72, 18.58], [-11.53, 1.36, 18.58], [-11.58, 0.03, 20.54], [-9.64, 4.12, 20.44], [-9.67, 2.77, 22.33], [-11.56, 1.43, 22.42], [-11.52, 0.15, 24.38], [-9.63, 4.11, 24.27], [-5.77, 2.34, 7.45], [-7.69, 1.2, 6.85], [-7.69, 0.0, 8.9], [-5.77, 4.08, 8.99], [-5.76, 2.7, 10.92], [-7.69, 1.34, 10.88], [-7.69, 0.0, 12.82], [-5.76, 4.08, 12.82], [-5.76, 2.72, 14.74], [-7.69, 1.36, 14.74], [-7.69, 0.0, 16.66], [-5.76, 4.08, 16.66], [-5.76, 2.72, 18.58], [-7.69, 1.36, 18.58], [-7.68, 5.4, 20.43], [-5.73, 4.09, 20.47], [-5.69, 2.68, 22.32], [-7.69, 1.48, 22.24], [-7.74, 5.32, 23.82], [-5.94, 3.96, 24.29], [-1.93, 2.34, 7.45], [-3.85, 1.2, 6.85], [-3.84, 0.0, 8.9], [-1.92, 4.08, 8.99], [-1.92, 2.7, 10.92], [-3.84, 1.34, 10.88], [-3.84, 0.0, 12.82], [-1.92, 4.08, 12.82], [-1.92, 2.72, 14.74], [-3.84, 1.36, 14.74], [-3.84, 0.0, 16.66], [-1.92, 4.08, 16.66], [-1.92, 2.72, 18.58], [-3.84, 1.36, 18.58], [-3.8, 5.42, 20.53], [-1.9, 4.04, 20.52], [-1.82, 2.59, 22.39], [-3.84, 1.26, 22.54], [-3.92, 5.22, 24.44], [-1.99, 3.79, 24.41], [-13.46, 2.34, 7.45], [-0.01, 1.2, 6.85], [-0.0, 0.0, 8.9], [-13.45, 4.08, 8.99], [-13.45, 2.7, 10.92], [-0.0, 1.34, 10.88], [0.0, 0.0, 12.82], [-13.45, 4.08, 12.82], [-13.45, 2.72, 14.74], [0.0, 1.36, 14.74], [0.0, 0.0, 16.66], [-13.45, 4.08, 16.66], [-13.45, 2.72, 18.58], [0.0, 1.36, 18.58], [-15.37, 0.05, 20.58], [-13.48, 4.07, 20.49], [-13.57, 2.71, 22.41], [-15.36, 1.2, 22.61], [-0.03, 4.86, 25.21], [-13.27, 4.01, 24.36], [-2.93, 3.65, 46.91], [-5.12, 2.6, 45.51], [-4.55, 5.37, 45.59], [-3.45, 3.71, 45.19], [-0.86, 1.0, 44.87], [-1.89, 4.84, 44.59], [-2.49, 1.99, 44.64], [-5.22, 1.09, 43.16], [-4.06, 3.8, 43.3], [-2.4, 0.12, 41.92], [-1.82, 2.81, 41.93], [-0.84, 1.2, 41.39], [-3.39, 3.91, 41.46], [-4.36, 2.26, 40.94], [-5.01, 4.97, 40.95], [-2.65, 4.05, 39.64], [-1.59, 1.33, 39.64], [-5.0, 3.13, 38.33], [-4.37, 0.41, 38.34], [-3.4, 4.2, 37.88], [-0.84, 1.48, 37.88], [-1.8, 5.28, 37.42], [-2.44, 2.56, 37.43], [-5.21, 1.64, 36.12], [-4.15, 4.35, 36.12], [-2.44, 0.72, 34.81], [-1.8, 3.43, 34.81], [-0.84, 1.79, 34.36], [-3.4, 4.51, 34.35], [-4.36, 2.86, 33.9], [-5.01, 0.14, 33.9], [-2.65, 4.66, 32.59], [-1.59, 1.94, 32.59], [-5.0, 3.74, 31.29], [-4.37, 1.01, 31.29], [-3.39, 4.79, 30.82], [-0.84, 2.07, 30.8], [-1.83, 0.43, 30.32], [-2.43, 3.15, 30.32], [-5.28, 2.17, 28.99], [-4.15, 4.96, 29.0], [-2.6, 1.45, 27.88], [-1.82, 4.07, 27.82], [-1.06, 2.38, 27.24], [-3.35, 5.13, 27.29], [-4.38, 3.45, 26.73], [-5.14, 0.82, 26.5], [-2.14, 2.57, 25.42], [-8.05, 3.65, 46.91], [-10.24, 2.6, 45.51], [-9.67, 5.37, 45.59], [-8.57, 3.71, 45.19], [-5.98, 1.0, 44.87], [-7.01, 4.84, 44.59], [-7.62, 1.99, 44.64], [-10.34, 1.09, 43.16], [-9.18, 3.8, 43.3], [-7.53, 0.12, 41.92], [-6.95, 2.81, 41.93], [-5.96, 1.2, 41.39], [-8.52, 3.91, 41.46], [-9.49, 2.26, 40.94], [-10.13, 4.97, 40.95], [-7.78, 4.05, 39.64], [-6.71, 1.33, 39.64], [-10.13, 3.13, 38.33], [-9.49, 0.41, 38.34], [-8.52, 4.2, 37.88], [-5.96, 1.48, 37.88], [-6.93, 5.28, 37.42], [-7.57, 2.56, 37.43], [-10.34, 1.64, 36.12], [-9.28, 4.35, 36.12], [-7.57, 0.72, 34.81], [-6.93, 3.43, 34.81], [-5.96, 1.79, 34.36], [-8.53, 4.51, 34.35], [-9.49, 2.86, 33.9], [-10.13, 0.14, 33.9], [-7.78, 4.66, 32.59], [-6.71, 1.94, 32.59], [-10.13, 3.74, 31.29], [-9.49, 1.01, 31.29], [-8.53, 4.79, 30.85], [-5.97, 2.08, 30.83], [-6.99, 0.48, 30.26], [-7.53, 3.19, 30.29], [-10.42, 2.1, 28.99], [-9.18, 4.9, 28.95], [-7.62, 1.54, 27.51], [-6.77, 4.15, 27.71], [-5.88, 2.42, 27.21], [-8.31, 5.17, 27.32], [-9.36, 3.23, 25.51], [-11.43, 0.58, 26.16], [-6.48, 2.83, 25.28], [-13.18, 3.65, 46.91], [-15.37, 2.6, 45.51], [-14.8, 5.37, 45.59], [-13.69, 3.71, 45.19], [-11.11, 1.0, 44.87], [-12.14, 4.84, 44.59], [-12.74, 1.99, 44.64], [-0.09, 1.09, 43.16], [-14.3, 3.8, 43.3], [-12.65, 0.12, 41.92], [-12.07, 2.81, 41.93], [-11.09, 1.2, 41.39], [-13.64, 3.91, 41.46], [-14.61, 2.26, 40.94], [-15.25, 4.97, 40.95], [-12.9, 4.05, 39.64], [-11.84, 1.33, 39.64], [-15.25, 3.13, 38.33], [-14.61, 0.41, 38.34], [-13.65, 4.2, 37.88], [-11.09, 1.48, 37.88], [-12.05, 5.28, 37.42], [-12.69, 2.56, 37.43], [-0.09, 1.64, 36.12], [-14.4, 4.35, 36.12], [-12.69, 0.72, 34.81], [-12.05, 3.43, 34.81], [-11.09, 1.79, 34.36], [-13.65, 4.51, 34.35], [-14.61, 2.86, 33.9], [-15.25, 0.14, 33.9], [-12.9, 4.66, 32.59], [-11.84, 1.94, 32.59], [-15.25, 3.74, 31.29], [-14.61, 1.01, 31.29], [-13.65, 4.79, 30.83], [-11.1, 2.07, 30.82], [-12.07, 0.43, 30.34], [-12.68, 3.14, 30.37], [-0.19, 2.17, 28.94], [-14.28, 4.94, 29.01], [-12.9, 1.69, 27.99], [-11.84, 4.24, 28.07], [-11.3, 2.5, 27.27], [-13.26, 5.31, 27.4], [-15.08, 3.42, 26.46], [-0.29, 0.79, 26.46], [-12.68, 2.98, 25.38]], "relaxed_positions_A": [[-9.61, 2.34, 7.45], [-11.53, 1.2, 6.85], [-11.53, 0.0, 8.9], [-9.61, 4.08, 8.99], [-9.61, 2.7, 10.92], [-11.53, 1.34, 10.88], [-11.53, 0.0, 12.82], [-9.61, 4.08, 12.82], [-9.61, 2.72, 14.74], [-11.53, 1.36, 14.74], [-11.53, 0.0, 16.66], [-9.61, 4.08, 16.66], [-9.61, 2.72, 18.58], [-11.53, 1.36, 18.58], [-11.56, 0.03, 20.54], [-9.62, 4.12, 20.47], [-9.63, 2.78, 22.37], [-11.53, 1.44, 22.45], [-11.54, 0.11, 24.37], [-9.61, 4.13, 24.32], [-5.77, 2.34, 7.45], [-7.69, 1.2, 6.85], [-7.69, 0.0, 8.9], [-5.77, 4.08, 8.99], [-5.76, 2.7, 10.92], [-7.69, 1.34, 10.88], [-7.69, 0.0, 12.82], [-5.76, 4.08, 12.82], [-5.76, 2.72, 14.74], [-7.69, 1.36, 14.74], [-7.69, 0.0, 16.66], [-5.76, 4.08, 16.66], [-5.76, 2.72, 18.58], [-7.69, 1.36, 18.58], [-7.68, 5.41, 20.44], [-5.73, 4.09, 20.47], [-5.67, 2.67, 22.32], [-7.67, 1.46, 22.27], [-7.71, 5.32, 23.87], [-5.9, 3.95, 24.31], [-1.93, 2.34, 7.45], [-3.85, 1.2, 6.85], [-3.84, 0.0, 8.9], [-1.92, 4.08, 8.99], [-1.92, 2.7, 10.92], [-3.84, 1.34, 10.88], [-3.84, 0.0, 12.82], [-1.92, 4.08, 12.82], [-1.92, 2.72, 14.74], [-3.84, 1.36, 14.74], [-3.84, 0.0, 16.66], [-1.92, 4.08, 16.66], [-1.92, 2.72, 18.58], [-3.84, 1.36, 18.58], [-3.79, 5.41, 20.52], [-1.89, 4.03, 20.52], [-1.77, 2.54, 22.37], [-3.81, 1.25, 22.54], [-3.83, 5.11, 24.36], [-1.93, 3.74, 24.38], [-13.46, 2.34, 7.45], [-0.01, 1.2, 6.85], [-0.0, 0.0, 8.9], [-13.45, 4.08, 8.99], [-13.45, 2.7, 10.92], [-0.0, 1.34, 10.88], [0.0, 0.0, 12.82], [-13.45, 4.08, 12.82], [-13.45, 2.72, 14.74], [0.0, 1.36, 14.74], [0.0, 0.0, 16.66], [-13.45, 4.08, 16.66], [-13.45, 2.72, 18.58], [0.0, 1.36, 18.58], [-15.35, 0.03, 20.57], [-13.46, 4.06, 20.51], [-13.55, 2.7, 22.44], [-15.31, 1.14, 22.63], [-0.02, 4.85, 25.22], [-13.28, 4.01, 24.4], [-2.96, 3.69, 46.89], [-5.15, 2.64, 45.49], [-4.58, 5.41, 45.57], [-3.48, 3.75, 45.17], [-0.89, 1.04, 44.85], [-1.92, 4.88, 44.57], [-2.52, 2.03, 44.63], [-5.25, 1.13, 43.14], [-4.09, 3.84, 43.29], [-2.43, 0.16, 41.9], [-1.85, 2.85, 41.91], [-0.87, 1.24, 41.37], [-3.42, 3.95, 41.44], [-4.39, 2.3, 40.93], [-5.04, 5.01, 40.93], [-2.68, 4.09, 39.62], [-1.62, 1.37, 39.62], [-5.03, 3.17, 38.31], [-4.4, 0.45, 38.32], [-3.43, 4.24, 37.86], [-0.87, 1.52, 37.86], [-1.83, 5.32, 37.4], [-2.47, 2.6, 37.41], [-5.24, 1.68, 36.1], [-4.18, 4.39, 36.1], [-2.47, 0.76, 34.79], [-1.83, 3.47, 34.79], [-0.87, 1.83, 34.34], [-3.43, 4.55, 34.34], [-4.39, 2.9, 33.88], [-5.04, 0.18, 33.88], [-2.68, 4.7, 32.57], [-1.62, 1.98, 32.57], [-5.03, 3.78, 31.27], [-4.4, 1.05, 31.27], [-3.42, 4.84, 30.8], [-0.86, 2.12, 30.78], [-1.86, 0.48, 30.34], [-2.46, 3.2, 30.34], [-5.35, 2.24, 29.01], [-4.15, 4.99, 29.01], [-2.63, 1.45, 27.86], [-1.89, 4.06, 27.79], [-1.11, 2.38, 27.21], [-3.39, 5.16, 27.26], [-4.45, 3.49, 26.79], [-5.14, 0.83, 26.65], [-2.16, 2.54, 25.42], [-8.08, 3.69, 46.89], [-10.27, 2.64, 45.49], [-9.7, 5.41, 45.57], [-8.6, 3.75, 45.17], [-6.01, 1.04, 44.85], [-7.04, 4.88, 44.57], [-7.65, 2.03, 44.63], [-10.37, 1.13, 43.14], [-9.21, 3.84, 43.29], [-7.55, 0.16, 41.9], [-6.98, 2.85, 41.91], [-5.99, 1.24, 41.37], [-8.55, 3.95, 41.44], [-9.52, 2.3, 40.93], [-10.16, 5.01, 40.93], [-7.8, 4.09, 39.62], [-6.74, 1.37, 39.62], [-10.16, 3.17, 38.31], [-9.52, 0.45, 38.32], [-8.55, 4.24, 37.86], [-5.99, 1.52, 37.86], [-6.96, 5.32, 37.4], [-7.6, 2.6, 37.41], [-10.37, 1.68, 36.1], [-9.3, 4.39, 36.1], [-7.6, 0.76, 34.79], [-6.96, 3.47, 34.79], [-5.99, 1.83, 34.34], [-8.56, 4.55, 34.34], [-9.52, 2.9, 33.88], [-10.16, 0.18, 33.88], [-7.8, 4.7, 32.57], [-6.74, 1.98, 32.57], [-10.16, 3.78, 31.27], [-9.52, 1.05, 31.27], [-8.57, 4.84, 30.83], [-6.0, 2.12, 30.81], [-7.03, 0.53, 30.28], [-7.55, 3.24, 30.31], [-10.48, 2.14, 29.0], [-9.17, 4.94, 28.96], [-7.64, 1.53, 27.49], [-6.86, 4.14, 27.62], [-5.92, 2.44, 27.21], [-8.37, 5.19, 27.28], [-9.33, 3.3, 25.61], [-11.49, 0.59, 26.15], [-6.4, 2.74, 25.25], [-13.21, 3.69, 46.89], [-15.4, 2.64, 45.49], [-14.82, 5.41, 45.57], [-13.72, 3.75, 45.17], [-11.14, 1.04, 44.85], [-12.16, 4.88, 44.57], [-12.77, 2.03, 44.63], [-0.12, 1.13, 43.14], [-14.33, 3.84, 43.29], [-12.68, 0.16, 41.9], [-12.1, 2.85, 41.91], [-11.12, 1.24, 41.37], [-13.67, 3.95, 41.44], [-14.64, 2.3, 40.93], [-15.28, 5.01, 40.93], [-12.93, 4.09, 39.62], [-11.87, 1.37, 39.62], [-15.28, 3.17, 38.31], [-14.64, 0.45, 38.32], [-13.68, 4.24, 37.86], [-11.12, 1.52, 37.86], [-12.08, 5.32, 37.4], [-12.72, 2.6, 37.41], [-0.12, 1.68, 36.1], [-14.43, 4.39, 36.1], [-12.72, 0.76, 34.79], [-12.08, 3.47, 34.79], [-11.12, 1.83, 34.34], [-13.68, 4.55, 34.34], [-14.64, 2.9, 33.88], [-15.28, 0.18, 33.88], [-12.93, 4.7, 32.57], [-11.87, 1.98, 32.57], [-15.28, 3.78, 31.27], [-14.64, 1.05, 31.27], [-13.68, 4.83, 30.8], [-11.14, 2.11, 30.79], [-12.11, 0.47, 30.36], [-12.71, 3.19, 30.38], [-0.26, 2.19, 28.94], [-14.27, 4.97, 29.0], [-12.93, 1.71, 27.98], [-11.86, 4.26, 28.05], [-11.35, 2.53, 27.23], [-13.26, 5.35, 27.38], [-15.11, 3.41, 26.49], [-0.32, 0.79, 26.48], [-12.65, 2.97, 25.43]], "largest_force_eV_per_A": 0.035}, "notes_on_the_results": {"warnings": ["Alone, the slab of TeO₃ has states deep in its gap, as a face that isn't fully reconstructed does. Its bare levels, the dipole and the work may therefore be far from a real surface's, and so may the line-up where the crystals hardly bond.", "The joined cell has rearranged, moving an atom of O in TeO₃ by 1.5 Å, and another search could end elsewhere.", "The crystals have begun to react or mix, and the values include that. These atoms have lost at least half of their shortest bonds to their own crystal, and are bonded to the other: 1 O of TeO₃ (from Te to P) and 2 O of TeO₃ (from Te to Ga)."]}, "run_times": ["structure search with the learned potential PET-MAD and D3 (224 atoms): 834 s on 16 vCPUs (AMD EPYC).", "r²SCAN+rVV10 potentials and edges of a bulk crystal in our DFT code, 2 runs (2 to 8 atoms): 3 to 7 s each on 16 vCPUs (AMD EPYC, Intel Xeon).", "HSE06 band edges of a bulk crystal in our DFT code, 2 runs (2 to 8 atoms): 8 to 11 s each on 16 vCPUs (AMD EPYC, Intel Xeon).", "r²SCAN+rVV10 relaxation of a slab in our DFT code, 3 runs (80 to 224 atoms): 39 to 1,633 s each on 16 vCPUs (AMD EPYC, Intel Xeon).", "r²SCAN+rVV10 single point of a slab in our DFT code, 3 runs (80 to 224 atoms): 68 to 343 s each on 16 vCPUs (Intel Xeon)."]}